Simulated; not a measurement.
{"reaction": "WO(CH3O)3Cl + CH3OH → WO(CH3O)4 + HCl", "what": "Protolysis in the gas: the CH3O of CH3OH takes the place of Cl on W, and that leaves with its H.", "about": "One reaction of two uncharged molecules in the gas. The first is a precursor for atomic layer or chemical vapour deposition, a fragment of one or the product of its earlier exchanges, and the other a co-reactant, etchant, by-product or radical that it may meet. Such reactions run where doses overlap, and are only analogues of those on a surface. The reaction was listed by rule, so the same pair may react faster in another way, and its molecules may never have been made. Each is taken as a monomer, though some, such as BH3 and many of Al's, dimerise. Formulas show which atoms are joined, and no multiple bonds.", "method": {"program": "PySCF 2.15.1, in Gaussian basis sets with density fitting. Elements beyond Kr have scalar-relativistic core potentials, and lighter ones no relativity.", "search": "The learned potential OrbMol-v2 searched each molecule's shapes, conformers and spins. It sought the path from random guesses with the bonds half made, and by drawing the free molecules together, and followed each saddle down on both sides. Isomers of one complex are taken to interconvert freely.", "structures": "The lowest few forms of each molecule and the lowest path's saddles were relaxed in ωB97X-D3(BJ), in def2-TZVP with def2-SVP on C and H. So were that path's intermediates, and the reactants' complex and the deepest one where the potential binds them by over 34 kJ/mol, in one whole spin. That functional also gave the harmonic vibrations (by finite differences), the dipoles, the Mayer bond orders and the Hirshfeld charges, whose free atoms are spherical, spin-restricted Hartree–Fock ones.", "energies": "Single points on those structures in def2-TZVPD, with no counterpoise correction. ωB97M-V is the main method, and each molecule has the spin that is lowest in it. Open shells are unrestricted, and so is a singlet saddle, pair's complex or molecule with a partly filled d shell, where ωB97X-D3(BJ) finds that lower. Those states were tested for stability only in that functional, from which the others start. The d⁰ molecules of Cr, Ru and Os were tested too, unless a doubt says otherwise, but are taken as open shells only where all four functionals prefer that by 8 kJ/mol or more, since exact exchange favours it. Other singlet molecules are restricted and untested. r²SCAN has no exact exchange, and usually puts barriers too low. Spin–orbit coupling is left out, but for the levels of free O, OH and halogen atoms, which are from separate first-order PBE0 runs in our DFT code.", "thermal_terms": "Ideal gases at 1 bar, of rigid rotors with unscaled harmonic vibrations, each in one conformer. The entropy of modes under about 100 cm⁻¹ is damped by Grimme's formula. All the methods share these terms.", "rates": "Transition-state theory from the free reactants over each saddle, with Eckart's tunnelling. That is in series with their meeting, as hard spheres 5 Å across, and with the products' parting, by detailed balance with such a meeting (or for a single product, with its falling apart at kT/h). They're forward rates, in the limit of high pressure, with any complex in a steady state. An error of 10 kJ/mol changes one eightfold at 300 °C. The shared entropies' error can be tenfold too, and isn't in the spread."}, "known_errors": ["Against measurements on small molecules, ωB97M-V missed three of our five marks. Its reaction enthalpies are off by 7 kJ/mol on average (8%) in 27 cases with no transition metal, which passed, and by 20 (24%) in 14 with one, which missed. Its 16 rates of abstraction are off threefold on average, which passed. Its 12 other rates are off twentyfold, and their changes between like cases by 106%, which missed. The worst are its only two of transition metals: Ti(NMe2)4 with NH3 is ten million times too slow, for no known reason, and Fe(CO)4 with H2, which changes spin, 20,000 times too fast. Its 20 activation energies are off by 7 kJ/mol (42%), which missed. In that order CCSD(T), which lacks that Ti case, is off by 6%, 16%, elevenfold, eightfold and 21%. Four more cases have no calculated rate. Nearly all the rates are of silanes and germanes, and none is of Mo, W, Ru, Rh or Ir, nor of an exchange between centres, a silylation, an addition to an oxo or a transfer of O.", "In 47 random cases with a rate, most of them small, a separate search from other random starts gave one over ten times higher in 1 (2%), by 300,000 times, and over ten times lower in 2.", "DFT refines only the potential's lowest saddle for a stage, unless that fails. "], "molecules": {"WO(CH3O)3Cl": {"spin": "singlet", "reacting_bonds": ["W–Cl 2.37 Å, order 0.91"], "charges_e": ["W +0.83"], "dipole_D": 2.35, "symmetry_number": 1}, "CH3OH": {"spin": "singlet", "reacting_bonds": ["H–O 0.96 Å, order 0.98"], "dipole_D": 1.78, "symmetry_number": 1}, "WO(CH3O)4": {"spin": "singlet", "reacting_bonds": ["W–O 1.90 Å, order 1.04"], "charges_e": ["W +0.88"], "dipole_D": 0.36, "symmetry_number": 4}, "HCl": {"spin": "singlet", "reacting_bonds": ["H–Cl 1.28 Å, order 0.99"], "dipole_D": 1.26, "symmetry_number": 1}}, "reaction_enthalpy_at_298_K_kJ_mol": {"ωB97M-V": 17.3, "PW6B95-D3(BJ)": 25.0, "PBE0-D3(BJ)": 26.6, "r²SCAN-D4": 20.7, "range": "9.3 kJ/mol, 42% of their mean size", "signs": "agree"}, "of_which_zero_point_kJ_mol": -11.4, "reaction_entropy_at_298_K_J_mol_K": -32.2, "ωB97M-V_reaction_free_energy_at_1_bar_kJ_mol": {"100 °C": 29.5, "200 °C": 32.9, "300 °C": 36.1, "400 °C": 39.2}, "paths": [{"whole_spin": "singlet", "tries": 200, "path": "The lowest found. A lower one may exist.", "stages": [{"saddle_between": "the reactants' complex and the products' complex, by descents on the potential, whose saddle is like this one", "imaginary_mode_cm-1": "168i", "enthalpy_over_the_free_reactants_at_298_K_kJ_mol": {"ωB97M-V": -4.2, "PW6B95-D3(BJ)": 0.9, "PBE0-D3(BJ)": -3.2, "r²SCAN-D4": -14.0, "range": "14.9 kJ/mol, of values near zero", "signs": "too near zero to tell"}, "of_which_zero_point_kJ_mol": -6.2, "entropy_at_298_K_J_mol_K": -178.3, "parting": ["W–Cl 3.16 Å, order 0.25", "H–O 1.44 Å, order 0.20"], "forming": ["W–O 2.00 Å, order 0.73", "H–Cl 1.40 Å, order 0.73"], "charge_on_the_first_reactants_atoms_e": -0.01, "structure_Å": "W 0.00 0.00 0.00; C 2.69 1.54 0.37; H 3.53 0.91 0.02; H 2.62 1.47 1.46; H 2.88 2.58 0.08; O 1.49 1.11 -0.22; C 1.41 -0.73 -2.57; H 1.09 -0.78 -3.62; H 2.06 0.15 -2.43; H 1.99 -1.64 -2.32; O 0.27 -0.63 -1.75; C -0.71 -2.96 0.23; H -0.29 -3.14 -0.78; H -0.01 -3.37 0.98; H -1.68 -3.48 0.32; O -0.91 -1.58 0.43; Cl 2.43 -1.82 0.90; O -1.30 1.07 -0.05; C -0.26 -0.29 2.99; H 0.27 -0.10 3.93; H -0.58 -1.34 2.94; H -1.16 0.35 2.95; O 0.61 0.03 1.91; H 1.65 -0.93 1.66"}], "lowest_complexes_found": [{"what": "the reactants' complex", "enthalpy_over_the_free_reactants_at_298_K_kJ_mol": {"ωB97M-V": -65.5, "PW6B95-D3(BJ)": -56.8, "PBE0-D3(BJ)": -55.5, "r²SCAN-D4": -60.9, "range": "10.0 kJ/mol, 17% of their mean size", "signs": "agree"}, "entropy_at_298_K_J_mol_K": -173.8, "parting": ["W–Cl 2.42 Å, order 0.86", "H–O 0.97 Å, order 0.93"], "forming": ["W–O 2.41 Å, order 0.24", "H–Cl 2.49 Å, order 0.03"], "charge_on_the_first_reactants_atoms_e": -0.16}]}], "rates": {"°C": [100, 200, 300, 400], "log10_rate_constant_cm3_per_molecule_and_s": {"ωB97M-V": [-15.2, -15.2, -15.1, -15.1], "PW6B95-D3(BJ)": [-15.9, -15.8, -15.6, -15.5], "PBE0-D3(BJ)": [-15.5, -15.3, -15.2, -15.2], "r²SCAN-D4": [-14.2, -14.2, -14.3, -14.3], "range": [1.7, 1.6, 1.3, 1.2]}, "ωB97M-V_log10_chance_per_collision": [-5.8, -5.8, -5.9, -5.8], "ωB97M-V_limited_at_300_°C_by": "a saddle", "ωB97M-V_tunnelling_factor_at_the_highest_saddle": [1.0, 1.0, 1.0, 1.0]}, "run_times": ["search over shapes, conformers and spins, with the learned potential OrbMol-v2, 4 runs (2 to 22 atoms): 10 to 101 s each on 4 vCPUs (AMD EPYC).", "ωB97X-D3(BJ) relaxations and vibrations, and single points in four functionals, in PySCF (18 atoms): 2,054 s on 8 vCPUs (AMD EPYC).", "ωB97X-D3(BJ) relaxations and vibrations, and single points in four functionals, in PySCF, 2 runs (2 to 6 atoms): 8 to 31 s each on 4 vCPUs (AMD EPYC).", "ωB97X-D3(BJ) relaxations and vibrations, and single points in four functionals, in PySCF (22 atoms): 2,240 s on 16 vCPUs (AMD EPYC).", "search for a reaction's path, with the learned potential OrbMol-v2, 2 runs (24 atoms): 890 to 917 s each on 16 vCPUs (AMD EPYC).", "ωB97X-D3(BJ) saddle search and vibrations, and single points in four functionals, in PySCF (24 atoms): 2,150 s on 16 vCPUs (AMD EPYC).", "ωB97X-D3(BJ) relaxation of a complex, its vibrations, and single points in four functionals, in PySCF (24 atoms): 4,156 s on 16 vCPUs (AMD EPYC)."]}